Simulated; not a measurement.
{"property": "energy of slip along a plane", "host": "Cu3Ge", "host_structure": "D0a", "slip": "slip by [1 0 0] on (0 1 0)", "series": ["The slip by [1 0 0] on (0 1 0) in D0a crystals", "Slip in D0a Cu3Ge"], "definition": "It's the generalised stacking-fault energy: the excess over the perfect crystal, for each unit of area, as the crystal above a plane slips on that below. Its highest value is the unstable fault energy, and isn't a dislocation's Peierls barrier. On the straight path the atoms and the cell relax only along the normal. Its second half mirrors its first. On the free path they also relax sideways, at right angles to the vector. No atom relaxes along the vector, and the plane keeps its smallest cell, so a lower route may exist. This slip was chosen for its wide gap and short vector, and needn't be one that the crystal uses. Where the plane has unlike gaps between its layers of atoms, the curve is for one of them, which the structure shows.", "method": "r²SCAN, with plane waves and PAW, in a leaning periodic cell of 40 atoms with no vacuum, and one slip plane in its 21 Å. The learned potential PET-MAD mapped 187 shifts, up to 1.8 Å to either side of the straight path. Its lowest route gave the free path's starts. The plane waves faded out smoothly about a cutoff of 450 eV, with Gaussian smearing of 0.2 eV, and energies are taken to zero width. It was relaxed on 7×6×2 k-points, and its energy is on 12×11×2. The DFT code's search for lower electronic states ran on each final structure, on the coarser mesh, and included magnetic ones. PBEsol, RPBE and LDA repeated the highest points as single points on r²SCAN's structures, at 360, 360 and 360 eV. The structures were scaled by 0.996 for PBEsol, 1.026 for RPBE and 0.985 for LDA, which brings the pure host to that functional's own volume. There is no spin–orbit coupling, and no vibration or temperature. Neighbours are listed out to 3.12 Å, or to 1.22 times the nearest one's distance if that is more.", "known_errors": "The energy of slip hasn't been checked against measurements. Cells half as long again moved six curves' tops by 0.3% on average. A search on a wider grid, with about four times the points, found no lower unbroken path for any of 20 curves drawn at random.", "geometry_r2SCAN": {"vector_in_the_printed_cells_ang": [0.0, 5.235, 0.0], "its_length_ang": 5.235, "gap_between_the_atomic_planes_ang": 2.085}, "straight_path": {"highest_energy_mJ_per_m2": {"r2SCAN": 649, "PBEsol": 631, "RPBE": 502, "LDA": 661}, "agreement": "The methods agree on the sign. They span 159, or 26% of their mean size.", "its_share_of_the_vector": 0.27, "steepest_slope_r2SCAN_GPa": 7.72, "curve_r2SCAN": {"share_of_the_vector": [0.062, 0.125, 0.188, 0.25, 0.27, 0.312, 0.375, 0.438, 0.5], "energy_mJ_per_m2": [121, 365, 561, 645, 649, 618, 486, 309, 237], "restoring_stress_GPa": [6.6, 7.38, 4.42, 0.84, -0.24, -2.53, -5.3, -4.78, 0.0], "expansion_along_the_normal_ang": [0.04, 0.13, 0.21, 0.25, 0.25, 0.24, 0.18, 0.1, 0.06], "shortest_distance_across_the_plane_ang": ["Cu–Ge 2.45", "Ge–Cu 2.41", "Ge–Cu 2.41", "Cu–Ge 2.42", "Ge–Cu 2.43", "Ge–Cu 2.43", "Cu–Ge 2.44", "Cu–Cu 2.48", "Cu–Cu 2.54"]}, "at_the_highest_point_r2SCAN": {"on_the_coarser_mesh_mJ_per_m2": 660, "nearest_inequivalent_atoms": [{"element": "Ge", "height_ang": -1.2, "neighbours_ang": "1 Cu at 2.426, 1 Cu at 2.521, 2 Cu at 2.537, 2 Cu at 2.576, 2 Cu at 2.618, 2 Cu at 2.668", "bader_charge_e": -0.1}, {"element": "Cu", "height_ang": -1.14, "neighbours_ang": "1 Cu at 2.451, 1 Ge at 2.572, 1 Cu at 2.586, 1 Cu at 2.602, 2 Cu at 2.609, 2 Cu at 2.616, 2 Ge at 2.618, 1 Cu at 3.025", "bader_charge_e": 0.04}, {"element": "Cu", "height_ang": -1.12, "neighbours_ang": "1 Cu at 2.451, 1 Ge at 2.562, 1 Ge at 2.575, 2 Cu at 2.591, 1 Cu at 2.603, 1 Cu at 2.609, 1 Cu at 2.615, 1 Cu at 2.633, 1 Ge at 2.667, 1 Cu at 2.941, 1 Cu at 3.072", "bader_charge_e": 0.03}, {"element": "Cu", "height_ang": -1.06, "neighbours_ang": "1 Ge at 2.426, 1 Ge at 2.577, 1 Cu at 2.603, 1 Cu at 2.610, 1 Ge at 2.614, 1 Cu at 2.617, 1 Cu at 2.626, 1 Cu at 2.633, 1 Cu at 2.642, 1 Ge at 2.669, 1 Cu at 2.941, 1 Cu at 2.993", "bader_charge_e": 0.04}, {"element": "Cu", "height_ang": 1.18, "neighbours_ang": "1 Cu at 2.451, 1 Ge at 2.562, 1 Ge at 2.575, 2 Cu at 2.591, 1 Cu at 2.603, 1 Cu at 2.609, 1 Cu at 2.615, 1 Cu at 2.633, 1 Ge at 2.667, 1 Cu at 2.941, 1 Cu at 3.072", "bader_charge_e": 0.03}, {"element": "Cu", "height_ang": 1.2, "neighbours_ang": "1 Cu at 2.451, 1 Ge at 2.572, 1 Cu at 2.586, 1 Cu at 2.602, 2 Cu at 2.609, 2 Cu at 2.616, 2 Ge at 2.618, 1 Cu at 3.025", "bader_charge_e": 0.04}], "cell_ang": [[4.53, 0.0, 0.0], [0.0, 5.235, 0.0], [0.0, 1.413, 21.101]], "atoms_ang": ["Cu 1.521 5.235 0.971", "Cu 3.790 1.301 0.966", "Cu 3.790 3.933 0.970", "Ge 1.471 2.617 0.975", "Cu 3.009 2.617 3.049", "Cu 0.740 1.316 3.057", "Cu 0.740 3.919 3.063", "Ge 3.059 5.235 3.053", "Cu 1.521 5.235 5.154", "Cu 3.790 1.301 5.118", "Cu 3.790 3.933 5.139", "Ge 1.471 2.617 5.161", "Cu 3.009 2.617 7.223", "Cu 0.740 1.316 7.244", "Cu 0.740 3.919 7.307", "Ge 3.059 5.235 7.170", "Cu 1.521 1.413 9.565", "Cu 3.790 2.715 9.544", "Cu 3.790 5.347 9.481", "Ge 1.471 4.031 9.618", "Cu 3.009 4.031 11.635", "Cu 0.740 2.729 11.670", "Cu 0.740 5.332 11.650", "Ge 3.059 1.413 11.627", "Cu 1.521 1.413 13.740", "Cu 3.790 2.715 13.732", "Cu 3.790 5.347 13.725", "Ge 1.471 4.031 13.735", "Cu 3.009 4.031 15.818", "Cu 0.740 2.729 15.823", "Cu 0.740 5.332 15.818", "Ge 3.059 1.413 15.813", "Cu 1.521 1.413 17.905", "Cu 3.790 2.715 17.903", "Cu 3.790 5.347 17.901", "Ge 1.471 4.031 17.902", "Cu 3.009 4.031 19.985", "Cu 0.740 2.729 19.987", "Cu 0.740 5.332 19.989", "Ge 3.059 1.413 19.987"]}}, "free_path": {"highest_energy_mJ_per_m2": {"r2SCAN": 444, "PBEsol": 415, "RPBE": 332, "LDA": 439}, "agreement": "The methods agree on the sign. They span 112, or 27% of their mean size.", "its_share_of_the_vector": 0.38, "curve_r2SCAN": {"share_of_the_vector": [0.062, 0.125, 0.188, 0.25, 0.312, 0.375, 0.438, 0.5, 0.562, 0.625, 0.688, 0.75, 0.812, 0.875, 0.938], "energy_mJ_per_m2": [111, 271, 283, 275, 400, 444, 304, 195, 304, 444, 400, 275, 283, 271, 111], "restoring_stress_GPa": [5.51, 3.28, -1.54, 2.17, 4.04, -2.13, -5.25, 0.01, 5.25, 2.12, -4.04, -2.17, 1.56, -3.27, -5.52], "expansion_along_the_normal_ang": [0.04, 0.09, 0.09, 0.08, 0.13, 0.16, 0.1, 0.05, 0.1, 0.16, 0.13, 0.08, 0.09, 0.09, 0.04], "move_to_the_side_ang": [-0.08, -0.29, -0.6, -0.69, -0.53, -0.18, 0.09, 0.2, 0.08, -0.18, -0.53, -0.69, -0.6, -0.3, -0.08], "shortest_distance_across_the_plane_ang": ["Ge–Cu 2.48", "Ge–Cu 2.50", "Cu–Cu 2.51", "Cu–Cu 2.57", "Cu–Cu 2.51", "Cu–Ge 2.49", "Cu–Cu 2.47", "Cu–Cu 2.53", "Cu–Cu 2.47", "Ge–Cu 2.49", "Cu–Cu 2.51", "Cu–Cu 2.57", "Cu–Cu 2.51", "Cu–Ge 2.50", "Cu–Ge 2.48"]}, "at_the_highest_point_r2SCAN": {"on_the_coarser_mesh_mJ_per_m2": 463, "nearest_inequivalent_atoms": [{"element": "Ge", "height_ang": -1.14, "neighbours_ang": "1 Cu at 2.494, 1 Cu at 2.516, 1 Cu at 2.526, 1 Cu at 2.550, 1 Cu at 2.566, 1 Cu at 2.591, 2 Cu at 2.619, 1 Cu at 2.658, 1 Cu at 2.676, 1 Ge at 2.805", "bader_charge_e": -0.09}, {"element": "Cu", "height_ang": -1.06, "neighbours_ang": "1 Cu at 2.505, 1 Cu at 2.559, 1 Ge at 2.561, 1 Ge at 2.566, 1 Cu at 2.580, 2 Cu at 2.591, 1 Cu at 2.604, 2 Cu at 2.635, 1 Ge at 2.676", "bader_charge_e": 0.03}, {"element": "Cu", "height_ang": -1.04, "neighbours_ang": "1 Cu at 2.505, 1 Ge at 2.587, 1 Cu at 2.589, 4 Cu at 2.612, 2 Ge at 2.619, 1 Cu at 2.635, 1 Cu at 2.645, 1 Cu at 3.045", "bader_charge_e": 0.03}, {"element": "Cu", "height_ang": -0.98, "neighbours_ang": "1 Ge at 2.494, 1 Cu at 2.559, 1 Ge at 2.591, 1 Cu at 2.604, 3 Cu at 2.613, 1 Ge at 2.622, 1 Cu at 2.634, 1 Cu at 2.654, 1 Ge at 2.658, 1 Cu at 3.044, 1 Cu at 3.122", "bader_charge_e": 0.04}, {"element": "Cu", "height_ang": 1.07, "neighbours_ang": "1 Ge at 2.494, 1 Cu at 2.559, 1 Ge at 2.591, 1 Cu at 2.604, 3 Cu at 2.613, 1 Ge at 2.622, 1 Cu at 2.634, 1 Cu at 2.654, 1 Ge at 2.658, 1 Cu at 3.045, 1 Cu at 3.122", "bader_charge_e": 0.04}, {"element": "Cu", "height_ang": 1.14, "neighbours_ang": "1 Cu at 2.505, 1 Ge at 2.587, 1 Cu at 2.589, 4 Cu at 2.612, 2 Ge at 2.619, 1 Cu at 2.635, 1 Cu at 2.645, 1 Cu at 3.044", "bader_charge_e": 0.03}], "cell_ang": [[4.53, 0.0, 0.0], [0.0, 5.235, 0.0], [0.18, 1.963, 21.007]], "atoms_ang": ["Cu 1.636 5.235 0.951", "Cu 3.904 1.301 0.951", "Cu 3.904 3.933 0.954", "Ge 1.580 2.617 0.956", "Cu 3.120 2.617 3.031", "Cu 0.863 1.316 3.035", "Cu 0.851 3.919 3.046", "Ge 3.167 5.235 3.039", "Cu 1.616 5.235 5.135", "Cu 3.897 1.301 5.086", "Cu 3.915 3.933 5.135", "Ge 1.580 2.617 5.152", "Cu 3.107 2.617 7.240", "Cu 0.815 1.316 7.221", "Cu 0.841 3.919 7.305", "Ge 3.144 5.235 7.146", "Cu 1.828 1.963 9.419", "Cu 4.120 3.264 9.438", "Cu 4.094 5.896 9.355", "Ge 1.791 4.580 9.514", "Cu 3.318 4.580 11.525", "Cu 1.038 3.279 11.573", "Cu 1.020 5.882 11.525", "Ge 3.355 1.963 11.507", "Cu 1.815 1.963 13.628", "Cu 4.072 3.264 13.624", "Cu 4.084 5.896 13.613", "Ge 1.768 4.580 13.621", "Cu 3.299 4.580 15.708", "Cu 1.030 3.279 15.709", "Cu 1.031 5.882 15.705", "Ge 3.355 1.963 15.703", "Cu 1.816 1.963 17.792", "Cu 4.080 3.264 17.793", "Cu 4.081 5.896 17.790", "Ge 1.760 4.580 17.789", "Cu 3.299 4.580 19.875", "Cu 1.035 3.279 19.874", "Cu 1.034 5.882 19.876", "Ge 3.355 1.963 19.877"]}}, "perfect_crystal_r2SCAN": {"space_group": "Pmmn (59)", "unstrained_cell_to_which_the_indices_refer": {"a_ang": 5.235, "b_ang": 4.17, "c_ang": 4.53, "alpha": 90.0, "beta": 90.0, "gamma": 90.0}, "bulk_modulus_at_fixed_shape_and_sites_GPa": 144, "atoms": [{"element": "Cu", "neighbours_ang": "4 Cu at 2.586, 2 Ge at 2.591, 2 Cu at 2.609, 2 Cu at 2.615, 2 Ge at 2.618", "bader_charge_e": 0.04}, {"element": "Cu", "neighbours_ang": "2 Cu at 2.557, 2 Ge at 2.564, 1 Ge at 2.574, 2 Cu at 2.586, 1 Cu at 2.602, 1 Cu at 2.609, 1 Cu at 2.615, 1 Cu at 2.632, 1 Ge at 2.666", "bader_charge_e": 0.03}, {"element": "Ge", "neighbours_ang": "4 Cu at 2.564, 2 Cu at 2.574, 2 Cu at 2.591, 2 Cu at 2.618, 2 Cu at 2.666", "bader_charge_e": -0.11}]}, "run_times": ["r²SCAN relaxation of the perfect crystal, in the DFT code (8 atoms): 135 s on 8 vCPUs (AMD EPYC).", "a search of paths of slip on the learned potential PET-MAD (24 atoms): 61 s on 16 vCPUs (AMD EPYC).", "r²SCAN single points of the perfect crystal, in the DFT code (40 atoms): 290 s on 8 vCPUs (AMD EPYC).", "r²SCAN relaxations and single points along a slip, in the DFT code, 25 runs (40 atoms): 318 to 1,228 s each on 16 vCPUs (AMD EPYC, Intel Xeon).", "PBEsol search for the perfect crystal's volume, in the DFT code (8 atoms): 39 s on 8 vCPUs (AMD EPYC).", "PBEsol single points on r²SCAN's structures, in the DFT code (40 atoms): 368 s on 16 vCPUs (AMD EPYC).", "RPBE search for the perfect crystal's volume, in the DFT code (8 atoms): 53 s on 8 vCPUs (AMD EPYC).", "RPBE single points on r²SCAN's structures, in the DFT code (40 atoms): 957 s on 16 vCPUs (Intel Xeon).", "LDA search for the perfect crystal's volume, in the DFT code (8 atoms): 39 s on 8 vCPUs (AMD EPYC).", "LDA single points on r²SCAN's structures, in the DFT code (40 atoms): 392 s on 16 vCPUs (Intel Xeon)."]}